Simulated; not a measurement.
{"formula": "CsMg(NH)(NH2)", "space_group": "Pnma", "property": "a calculation that gave no result", "of": {"calculation": "band gap's change with temperature"}, "method": {"name": "the non-adiabatic theory of Allen, Heine and Cardona, with r²SCAN's electrons and harmonic phonons from displaced atoms in a supercell", "program": "VASP 6.6.1, and our DFT code for the ground state and the response to a field"}, "notes": ["The remaining notes are on the crystal's structure and ground state.", "The gap in r²SCAN+rVV10 is typically 20 to 30% too narrow, by our tests."], "structure": {"cell": {"a": 9.82, "b": 3.739, "c": 10.268}, "sites": [["Cs", "4c", 0.1759, 0.25, 0.1174], ["Mg", "4c", 0.4866, 0.25, 0.8959], ["N", "4c", 0.0697, 0.25, 0.7919], ["N", "4c", 0.1043, 0.25, 0.434], ["H", "4c", 0.2063, 0.25, 0.4145], ["H", "8d", 0.1265, 0.0367, 0.8216]], "relaxed_in": "r²SCAN+rVV10", "starting_structure": "a guess, made by putting other elements into another crystal's structure, and relaxing or resizing it with learned potentials"}, "ground_state": {"method": "r²SCAN+rVV10", "program": "our DFT code", "energy_above_hull_meV_per_atom": 0, "magnetic_order": "none"}, "notes_on_the_results": {"notes": ["In r²SCAN it has an imaginary phonon, of 17i meV, at Γ, so there are no harmonic vibrations to average over.", "The vibrations are calculated without rVV10, in the cell that was relaxed with it, so this may come from the calculation and not from the crystal."]}, "run_times": {"this_calculation": ["Our DFT code, r²SCAN single point (28 atoms, 40 k-points): 12 s on 4 vCPUs (Intel Xeon).", "Our DFT code, r²SCAN DFPT permittivity and Born charges with their ground state (28 atoms, 40 k-points, further k-points of its own for the field's response): 42 s on 16 vCPUs (AMD EPYC).", "The learned potential PET-OMAD, relaxation, and quasi-harmonic phonons in supercells (28-atom unit cell): 7.1 min on 4 vCPUs (AMD EPYC).", "The learned potential PET-MAD, relaxation, and quasi-harmonic phonons in supercells (28-atom unit cell): 12 min on 4 vCPUs (AMD EPYC)."]}}